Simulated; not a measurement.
{"property": "nucleation of a metal on a surface: a small cluster, flat against heaped", "metal": "In", "atoms": 4, "substrate": "bare β-Si₃N₄(0001)", "series": ["In clusters on bare β-Si₃N₄(0001), by the number of atoms", "Clusters of 4 atoms on bare β-Si₃N₄(0001), by the metal", "Clusters of 4 In atoms, by the substrate"], "slab": "The slab was cut from the bulk crystal, with five atomic planes. Its lowest layers are held at the bulk's places, and their cut bonds are capped with H. Its top was annealed with the learned potential PET-MAD-S 1.6, and r²SCAN+rVV10 then chose among several forms. Its cell has 123 atoms. This is the cleaved face, whose threefold Si and twofold N atoms have states in the gap. The crystal's own narrow channels run straight through the slab, to its held back. So a structure in which the slab's atoms have moved far can count some of that gain as binding.", "method": "Plane-wave PAW DFT, with a dipole correction, a 2×2 k-mesh and 0.03 eV of Gaussian smearing, from which the energies are extrapolated to none. r²SCAN+rVV10 (cutoff 510 eV) chose the structures. PBEsol (510 eV) and rev-vdW-DF2 (510 eV) relaxed those again wherever they give a value, with no wider search. All are on r²SCAN+rVV10's lattice. HSE06+D3(BJ) (510 eV) gives single points on r²SCAN+rVV10's structures. In the DFT code each final energy had a search for lower electronic states with collinear spins, which doesn't try every magnetic order. There is no spin–orbit, zero-point or thermal term, and no vibrations were calculated. The free atom is in each method's lowest state, which needn't be the real atom's.", "search": "The learned potentials PET-MAD-S v1.6.0 and PET-OMat-S v1.0.0 (with D3) and a third one relaxed 490 random, grown and altered starts, and any that split or came within 4.3 Å of its periodic image was dropped. r²SCAN+rVV10 at 450 eV on a 1×1 k-mesh shifted off Γ began to relax 18 of their low structures, and went on with 4, of which 2 had the full settings. A potential also chose some of the relaxations' steps, but every structure here ends on DFT's own forces (at most 0.06 eV/Å, or 0.08 in the other relaxed methods).", "definitions": "A cluster is heaped if an atom sits on top of others, or stands over 1.2 Å above one and clearly further from the slab, so an upright one counts. Any other is called flat, and can be tilted, puckered or even three-dimensional. Either may be a saddle. One under which a bond of the slab has parted counts apart, as reacted. Reactions, alloying and defects weren't searched for. But for their difference, the energies are of the lower of flat and heaped, and a positive binding is a gain.", "known_errors": "This method missed our own marks against measurements. In r²SCAN+rVV10, dimers' binding on metals had a median error of 47% (0.09 eV; always guessing the measured median gives 34%), too strong in 6 of 14, with the right sign in 10 of 11 changes over 0.1 eV. Lone atoms' binding, nearly all on metals, had a median error of 26% (0.53 eV; always guessing the measured median gives 15%), too strong in 21 of 26, with the right sign in 48 of 62 changes over 0.1 eV. Whether the flat cluster of six is the lower gave the observed wetting in 50 of 59 pairs, and wrongly said 'wets' in 9 and 'does not wet' in 0, while guessing that metals alone are wetted gets 50. No nitride, silica or passivated face was among these. A search of twice the effort from another seed, on 25 random pairs of this sort, ended over 0.1 eV lower for 8 of 129 structures and as much higher for 1 (by at most 1.2 eV, or 11% of that one's binding against free atoms). It found 6 forms that the first hadn't, and missed 3. With a denser mesh (and a metal one layer thicker) or a wider sheet, the binding per atom of 12 clusters of four against free atoms moved by at most 0.09 eV (2%). Heaped less flat moved by at most 0.11 eV (10% of its mean size), but for one case whose new search missed the lowest heap, by 2.0 eV.", "doubts": ["Some of these results are doubtful; see the notes after them."], "energies_eV": {"heaped less flat, for the whole cluster (positive if flat is lower)": {"r²SCAN+rVV10": 0.82, "PBEsol": 0.69, "rev-vdW-DF2": 0.76, "HSE06+D3(BJ)": 0.87}, "binding per atom, against lone adatoms": {"r²SCAN+rVV10": 0.2, "PBEsol": 0.29, "rev-vdW-DF2": 0.18, "HSE06+D3(BJ)": 0.26}, "binding of the last atom, against a lone adatom": {"r²SCAN+rVV10": 0.59, "PBEsol": 0.7, "rev-vdW-DF2": 0.63}, "binding per atom, against free atoms": {"r²SCAN+rVV10": 3.3, "PBEsol": 3.25, "rev-vdW-DF2": 3.07, "HSE06+D3(BJ)": 3.33}, "binding against two clusters, of 2 and 2 atoms": {"r²SCAN+rVV10": -0.51, "PBEsol": -0.56, "rev-vdW-DF2": -0.39, "HSE06+D3(BJ)": -0.41}}, "agreement_on_the_sign": {"heaped less flat, for the whole cluster (positive if flat is lower)": "all 4 methods agree", "binding per atom, against lone adatoms": "all 4 methods agree"}, "structures_in_r²SCAN+rVV10": {"surface_cell_ang": [[13.16, 0.0], [-6.58, 11.4]], "flat": {"shape": "planar", "raised_atoms": 0, "distances_between_neighbours_ang": [2.89, 2.98, 3.61], "each_atom's_nearest_in_the_slab_ang": ["N 2.33, Si 2.55", "N 2.45, N 2.71, N 2.80", "N 2.38, Si 2.59", "N 2.47, Si 2.64, N 2.65"], "heights_over_the_clean_slab's_highest_atom_but_H_ang": [1.48, 1.13, 1.6, 1.25], "largest_move_of_a_slab_atom_but_H_ang": 0.39, "bader_charge_e": 2.19, "atoms'_Hirshfeld_moments_muB": [0.0, 0.0, 0.0, 0.0], "moment_of_the_cell_muB": 0.0, "highest_filled_and_lowest_empty_level_on_the_mesh_from_the_vacuum_eV": [-4.67, -3.4], "binding_within_the_cluster_lifted_off_and_frozen_eV": 3.71, "binding_of_that_frozen_cluster_to_the_slab_eV": 9.49, "distance_to_its_periodic_image_ang": 5.8, "atoms_from_its_middle_ang": ["In 0.93 -1.36 0.12", "In -1.15 -4.28 -0.23", "In -0.16 1.41 0.23", "In 0.38 4.23 -0.12"], "nearest_slab_atoms_ang": ["N -0.65 -1.54 -1.58", "N 1.09 2.18 -1.64", "N -3.06 -5.04 -1.57", "N -0.68 5.91 -1.58", "Si 2.47 -2.54 -1.55", "Si -1.37 0.00 -1.57", "Si 2.45 5.07 -1.53", "N -0.92 -4.03 -2.92", "N 0.99 -5.49 -1.57", "N 3.47 -1.23 -1.61", "Si -0.19 5.15 -3.04", "Si -2.65 -4.25 -3.00", "N -0.91 3.57 -2.99", "N 1.54 4.97 -3.06", "Si 0.11 -5.44 -3.02", "Si 0.09 2.16 -3.06"]}, "heaped": {"shape": "three-dimensional", "raised_atoms": 1, "distances_between_neighbours_ang": [2.92, 2.92, 3.06, 3.48, 3.78], "each_atom's_nearest_in_the_slab_ang": ["N 2.18", "Si 3.85", "N 2.19", "N 2.19"], "heights_over_the_clean_slab's_highest_atom_but_H_ang": [1.44, 3.25, 1.48, 1.32], "largest_move_of_a_slab_atom_but_H_ang": 0.34, "bader_charge_e": 1.88, "atoms'_Hirshfeld_moments_muB": [0.0, 0.1, 0.1, -0.2], "moment_of_the_cell_muB": 0.0, "highest_filled_and_lowest_empty_level_on_the_mesh_from_the_vacuum_eV": [-4.76, -3.94], "binding_within_the_cluster_lifted_off_and_frozen_eV": 4.62, "binding_of_that_frozen_cluster_to_the_slab_eV": 7.77, "distance_to_its_periodic_image_ang": 9.1, "atoms_from_its_middle_ang": ["In -0.87 -1.86 -0.43", "In 0.24 0.34 1.38", "In -1.77 1.50 -0.39", "In 2.40 0.02 -0.55"], "nearest_slab_atoms_ang": ["N -2.26 -1.75 -2.12", "N -0.57 2.01 -2.16", "N 1.93 -1.43 -2.13", "Si 0.87 -2.76 -2.07", "Si 1.08 1.75 -2.10", "Si -2.94 -0.21 -2.10", "N 4.22 1.91 -2.07", "Si 2.35 -0.62 -3.58", "Si -1.51 2.02 -3.57", "N 1.64 0.98 -3.58", "Si -1.81 -2.63 -3.52", "N -0.07 -2.83 -3.56"]}}, "states_in_HSE06+D3(BJ)": {"flat": {"moment_of_the_cell_muB": 0.0, "highest_filled_and_lowest_empty_level_on_the_mesh_from_the_vacuum_eV": [-4.81, -3.15]}, "heaped": {"moment_of_the_cell_muB": 0.0, "highest_filled_and_lowest_empty_level_on_the_mesh_from_the_vacuum_eV": [-4.87, -3.74]}, "clean slab": {"band_edges_from_the_vacuum_on_a_3x3_mesh_through_Gamma_eV": [-6.75, -3.02]}, "D3's_part_of_heaped_less_flat_which_can_jump_with_coordination_eV": 0.2}, "lone_adatom": {"binding_against_the_free_atom_eV": {"r²SCAN+rVV10": 3.1, "PBEsol": 2.97, "rev-vdW-DF2": 2.89, "HSE06+D3(BJ)": 3.07}, "in_r²SCAN+rVV10": {"each_atom's_nearest_in_the_slab_ang": ["N 2.51, N 2.64, Si 2.79"], "heights_over_the_clean_slab's_highest_atom_but_H_ang": [1.33], "largest_move_of_a_slab_atom_but_H_ang": 0.33, "bader_charge_e": 0.64, "atoms'_Hirshfeld_moments_muB": [0.4], "moment_of_the_cell_muB": 1.0, "highest_filled_and_lowest_empty_level_on_the_mesh_from_the_vacuum_eV": [-5.09, -3.7]}}, "free_atom's_unpaired_electrons": {"r²SCAN+rVV10": 1.0, "PBEsol": 1.0, "rev-vdW-DF2": 1.0, "HSE06+D3(BJ)": 1.0}, "clean_slab_in_r²SCAN+rVV10": {"band_edges_from_the_vacuum_on_a_3x3_mesh_through_Gamma_eV": [-6.19, -3.34]}, "other_runs": "Those of the lone adatom, the clean slab and the other references are in this pair's record of two atoms, and each smaller cluster's in its own.", "notes_on_the_results": {"doubts": ["The program questioned the state or energy of the flat cluster in HSE06+D3(BJ) (dispersion_reference_change)."]}, "run_times": ["relaxations with a learned potential, and not DFT, 5 runs (127 atoms): 1 to 23 s each on one shared H100.", "search for a cluster's structures on the learned potential PET-MAD-S v1.6.0 (127 atoms): 1,573 s on 8 vCPUs (AMD EPYC).", "search for a cluster's structures on the learned potential PET-OMat-S v1.0.0 (127 atoms): 586 s on 8 vCPUs (Intel Xeon).", "r²SCAN+rVV10 points of a first look at a cluster, in the DFT code, 9 runs (127 atoms): 98 to 401 s each on 8 vCPUs (AMD EPYC, AMD EPYC 9755, Intel Xeon).", "r²SCAN+rVV10 points of a first look at a cluster (first steps chosen on PET-MAD-S v1.6.0, corrected to them), in the DFT code, 6 runs (127 atoms): 113 to 419 s each on 8 vCPUs (AMD EPYC, AMD EPYC 9755, Intel Xeon).", "r²SCAN+rVV10 points of a first look at a cluster (first steps chosen on PET-OMat-S v1.0.0, corrected to them), in the DFT code, 3 runs (127 atoms): 167 to 790 s each on 8 vCPUs (AMD EPYC, AMD EPYC 9755, Intel Xeon).", "r²SCAN+rVV10 points that relax a cluster, in the DFT code, 3 runs (127 atoms): 127 to 733 s each on 8 vCPUs (AMD EPYC, Intel Xeon).", "r²SCAN+rVV10 points that relax a cluster (first steps chosen on PET-MAD-S v1.6.0, corrected to them), in the DFT code (127 atoms): 262 s on 8 vCPUs (Intel Xeon).", "r²SCAN+rVV10 points that relax a cluster, with the search for lower states, in the DFT code, 2 runs (127 atoms): 309 to 922 s each on 16 vCPUs (AMD EPYC, Intel Xeon).", "PBEsol points that relax a cluster, with the search for lower states, in the DFT code, 2 runs (127 atoms): 206 to 251 s each on 16 vCPUs (AMD EPYC, Intel Xeon).", "rev-vdW-DF2 points that relax a cluster, with the search for lower states, in the DFT code, 2 runs (127 atoms): 132 to 222 s each on 16 vCPUs (AMD EPYC).", "HSE06+D3(BJ) single point of a cluster on its slab, with the search for lower states, in the DFT code, 2 runs (127 atoms): 42 to 95 s each on one H100.", "r²SCAN+rVV10 single points of a cluster lifted off its slab, with the search for lower states, in the DFT code, 2 runs (4 atoms): 561 to 676 s each on 8 vCPUs (Intel Xeon)."]}